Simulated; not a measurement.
{"formula": "YBiSiO5", "space_group": "Pbca", "property": "Bader charges", "method": {"name": "r²SCAN, with Bader's analysis of the density", "program": "our DFT code", "known_error": "In our tests on over 100 crystals, our DFT code's and VASP's mean charges of an element differed by 0.01 e in the median, and by about 0.3 e at most, in perchlorates, where our DFT code's match a calculation with all the electrons."}, "notes": ["Sites are numbered by element in the order of the structure's list, and are given only where an element's atoms differ by 0.05 e or more.", "A Bader charge is not an oxidation state: in a salt it's usually smaller, and in an alloy it also counts how the atoms share the space.", "Our own script averages the atoms' charges, and gives any maximum of the density on a bond between two like atoms of a non-metal or metalloid to those atoms.", "The values leave out spin–orbit coupling.", "The remaining notes are on the crystal's structure and ground state.", "With spin–orbit coupling a gap in r²SCAN is usually too narrow, so it needn't be nearer the real one than the gap without."], "caution": "The crystal's structure or ground state is in some doubt; see the notes after the results.", "structure": {"cell": {"a": 5.253, "b": 14.892, "c": 10.925}, "sites": [["Y", "8c", 0.0097, 0.0505, 0.1411], ["Bi", "8c", 0.0426, 0.7399, 0.1455], ["Si", "8c", 0.009, 0.0986, 0.5942], ["O", "8c", 0.0538, 0.1949, 0.6667], ["O", "8c", 0.1226, 0.5246, 0.817], ["O", "8c", 0.1806, 0.6229, 0.0208], ["O", "8c", 0.2092, 0.5685, 0.5436], ["O", "8c", 0.247, 0.1513, 0.2631]], "relaxed_in": "r²SCAN", "starting_structure": "a guess, made by putting other elements into another crystal's structure, and relaxing or resizing it with learned potentials"}, "values": {"mean_charges_e": {"Y": 2.3, "Bi": 1.97, "Si": 3.3, "O": -1.51}, "charges_of_unlike_sites_e": {"O1": -1.51, "O2": -1.6, "O3": -1.55, "O4": -1.6, "O5": -1.31}, "mean_basin_volumes_Å3": {"Y": 12.3, "Bi": 19.5, "Si": 2.8, "O": 14.4}}, "ground_state": {"method": "r²SCAN", "program": "our DFT code", "energy_above_hull_meV_per_atom": 0, "magnetic_order": "none"}, "notes_on_the_results": {"notes": ["The remaining notes are on the crystal's structure and ground state.", "The ground state's band edges weren't searched for again with spin–orbit coupling, so its gap with that may be too wide.", "Without spin–orbit coupling, a wide gap in r²SCAN of an oxide of Bi is typically within about 10% of the measured edge of absorption."]}, "run_times": {"this_property": ["Our DFT code, r²SCAN single point with Bader charges (64 atoms, 48 k-points): 49 s on 16 vCPUs (AMD EPYC)."]}}